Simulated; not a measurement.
{"formula": "Ti3Se", "space_group": "P4_2/n", "property": "orbital make-up of the electronic states", "method": {"name": "r²SCAN, with Löwdin's projections of the states", "program": "our DFT code", "known_error": "In our tests on 61 crystals, our DFT code and VASP agreed within 0.05 eV on a centre and 1 point on a share nine times in ten, but another choice of orbitals often changes a share by 10 to 60% of itself, and typically moves a centre by 0.1 eV, or by 0.3 for an early metal's d and 0.7 for a metal's p."}, "notes": ["Our DFT code projects the states on free atoms' orbitals, made orthogonal by Löwdin's method, and our own script averages over energy, so counts and shares are approximate.", "A shell's centre is the mean energy of the middle 80% of its filled states, over all its element's atoms, and its marks are the means around their 10% and 90% points. Its count includes its share of the bonds, so a formally empty shell has one too.", "Energies are from the Fermi level, and states are counted down to −17 eV. A shell may have gaps between its marks, so its centre is a mean and needn't be a level. Weight in a distant band can pull a mark far out, and the centre too.", "Densities of states are of both spins, and are converged to about 5%, except beside narrow peaks and in dips. Those at the Fermi level are averaged over about 0.1 eV, so beside a steep edge they take in its tail.", "The rest of the states lies in shells that aren't named, such as most elements' outer s, or in no orbital, as between the atoms. Most metals' empty p shells aren't projected on, so their neighbours' counts and shares take in part of that weight.", "These states are calculated without spin–orbit coupling, which would split Se 4p."], "caution": "The crystal's structure or ground state is in some doubt; see the notes after the results.", "structure": {"origin_choice": 2, "cell": {"a": 10.053, "c": 5.139}, "sites": [["Ti", "8g", 0.0348, 0.5667, 0.2357], ["Ti", "8g", 0.1052, 0.224, 0.0378], ["Ti", "8g", 0.1475, 0.6655, 0.7054], ["Se", "8g", 0.0448, 0.2121, 0.5388]], "relaxed_in": "r²SCAN", "starting_structure": "a guess, made by putting other elements into another crystal's structure, and relaxing or resizing it with learned potentials"}, "values": {"filled_shells": {"Ti 3d": {"electrons_per_atom": 3.1, "centre_eV": -1.44, "lower_mark_eV": -4.9, "upper_mark_eV": -0.3}, "Se 4p": {"electrons_per_atom": 4.4, "centre_eV": -6.1, "lower_mark_eV": -7.2, "upper_mark_eV": -4.7}}, "states_at_the_fermi_level_per_eV_per_atom": 0.68, "mean_states_per_eV_per_atom_in_ranges_from_the_fermi_level": {"−1.5 to 0 eV": 1.05, "−0.3 to 0 eV": 0.74, "0 to 0.3 eV": 0.79, "0 to 1.5 eV": 0.96}, "shares_at_the_fermi_level_percent": {"Ti 3d": 90, "Se 4p": 1, "the rest": 9}, "states_at_the_fermi_level_per_eV_per_atom_of_its_element": {"Ti 3d": 0.81, "Se 4p": 0.034}}, "ground_state": {"method": "r²SCAN", "program": "our DFT code", "energy_above_hull_meV_per_atom": 2, "magnetic_order": "antiferromagnetic"}, "notes_on_the_results": {"notes": ["Within 1.5 eV of the Fermi level the density of states, per eV and atom and averaged over about 0.1 eV, is highest (1.31) at −0.95 eV. Within 1.5 eV of the Fermi level it is lowest (0.68) at the Fermi level.", "The remaining notes are on the crystal's structure and ground state.", "DFT often gives a metal weak moments that the real one lacks, so this one's may not be real."]}, "run_times": {"this_property": ["Our DFT code, r²SCAN single point with density of states (32 atoms, 112 k-points, 637-point k-mesh for the density of states, spin-polarised): 6.3 min on 16 vCPUs (AMD EPYC)."]}}